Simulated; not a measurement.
{"formula": "Ta15W", "space_group": "Pm-3m", "property": "Bader charges", "method": {"name": "r²SCAN, with Bader's analysis of the density", "program": "our DFT code", "known_error": "In our tests on over 100 crystals, our DFT code's and VASP's mean charges of an element differed by 0.01 e in the median, and by about 0.3 e at most, in perchlorates, where our DFT code's match a calculation with all the electrons."}, "notes": ["Sites are numbered by element in the order of the structure's list, and are given only where an element's atoms differ by 0.05 e or more.", "A Bader charge is not an oxidation state: in a salt it's usually smaller, and in an alloy it also counts how the atoms share the space.", "Our own script averages the atoms' charges, and gives any maximum of the density on a bond between two like atoms of a non-metal or metalloid to those atoms.", "Electrons between the atoms, as in an electride, count as an atom's unless the density has a maximum there.", "The values leave out spin–orbit coupling."], "structure": {"cell": {"a": 6.59}, "sites": [["Ta", "1a", 0, 0, 0], ["Ta", "3c", 0, 0.5, 0.5], ["Ta", "3d", 0.5, 0, 0], ["Ta", "8g", 0.2528, 0.2528, 0.2528], ["W", "1b", 0.5, 0.5, 0.5]], "relaxed_in": "r²SCAN", "starting_structure": "a guess, made by putting other elements into another crystal's structure, and relaxing or resizing it with learned potentials"}, "values": {"mean_charges_e": {"Ta": 0.06, "W": -0.9}, "charges_of_unlike_sites_e": {"Ta1": -0.02, "Ta2": 0.05, "Ta3": 0.01, "Ta4": 0.1}, "mean_basin_volumes_Å3": {"Ta": 17.7, "W": 20.3}}, "ground_state": {"method": "r²SCAN", "program": "our DFT code", "energy_above_hull_meV_per_atom": 13, "magnetic_order": "none"}, "run_times": {"this_property": ["Our DFT code, r²SCAN single point with Bader charges (16 atoms, 686 k-points): 1.9 min on 4 vCPUs (AMD EPYC)."]}}